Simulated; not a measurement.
{"subject": "A substitution in water: the Si–O bond of Si(OH)₃–OH, attacked in water by water, with 4 further water molecules", "context": "The molecule can be a dissolved product of etching. The etchant is met in rinses and every aqueous bath. Clusters and etchants are crossed systematically, so this needn't be a workable etch, and one step's rate isn't a film's etch rate.", "cluster_smiles": "O[Si:1](O)(O)[OH:2]", "etchant_smiles": "[OH2:3]", "numbered_atoms": "1 is the centre, 2 leaves it, and 3 or an atom like it attacks. Protons on N, O, S and halogens are free to move, so the names are of the starting forms.", "total_charge": 0, "method": {"search": "A learned potential (OrbMol-v2), with a correction for the solvent that we fitted to DFT, searched at random for the complexes, intermediates and saddles, with protons passing directly or by way of the other molecules. It kept only paths on which the named etchant breaks the named bond, though a water may bind the centre too, and which leave the cluster's other bonds whole. So an attack by another of the molecules, on another bond or on a capping group may be faster. Most of that search ran on a quicker network that we taught to copy the potential, which then refined the lowest. All structures are closed shells, so no path by way of radicals, or of the solid's own electrons and holes, was searched.", "structures_and_vibrations": "B3LYP-D4 in PySCF, in a C-PCM continuum of water with SMD's radii (but at least 2 Å for metals), then converged the lowest candidates, followed each saddle downhill to both its ends by relaxations in short steps, and gave the vibrations, by differences of its forces. Its basis is def2-SVP on H to F, and def2-TZVP on heavier atoms without the main groups' f functions, with diffuse functions on N, chalcogens and halogens. Every structure, vibration and energy here is from DFT or beyond. ", "energies": "Final energies are single points by PySCF, in the def2-TZVPD basis with density fitting, in SMD's continuum of water at 25 °C, with SMD18's radii for Br and I and at least 2 Å for each metal. Elements past Kr have def2's scalar-relativistic core potentials, and there is no other relativity, no spin–orbit coupling and no counterpoise correction. The second continuum is C-PCM, with 1.2 times the van der Waals radii (1.32 Å for H, and at least 2.4 Å for metals) and no surface tensions. The values in a vacuum are on the same structures. There most ions with two or more negative charges don't bind their last electrons, which only the basis holds in. CCSD(T) is a composite estimate of its basis limit in a vacuum, with ωB97M-V's solvation energy added: Hartree–Fock in quadruple zeta, MP2's correlation extrapolated from triple and quadruple zeta (both by PySCF), and Psi4's DLPNO-CCSD(T) less its local MP2 in triple zeta, with its normal cut-offs, but for a tight one on pairs and looser ones on triples. The bases are jun-cc-pV(n+d)Z for H, B to F and Al to Cl, cc-pwCVnZ for the d block, and aug-cc-pwCVnZ less its highest diffuse shell for the heavier p block, with core potentials from Cu on. The d block's outer cores and the heavier p block's d shells are correlated, and other cores are frozen. On 14 small reactions of ours, the local approximation was 0.014 eV (0.6% of their mean size) from canonical CCSD(T) on average, and at most 0.04 eV (3%), and bound every complex a little too weakly.", "charges_and_bond_orders": "Charges, Wiberg's bond orders (both in intrinsic atomic orbitals) and frontier levels are ωB97M-V's in SMD. Atoms are numbered by their lines in that point's own structure, and angles are in degrees.", "free_energies": "A free energy adds to each method's energy the zero-point and thermal terms of a rigid rotor and harmonic oscillator, with Grimme's free-rotor entropy for soft modes, at 1 mol/L. Each state is the lowest arrangement that was found for it, with no symmetry number or entropy of conformers, so values are for one bond. Changes of conformer and of hydrogen bonds, the moves of protons away from an intermediate's centre or within the reactants' and products' complexes, and a metal's uptake of water are all taken to be fast.", "barriers_and_rates": "The barrier is the largest rise in free energy along the path, from the separate reactants, their complex, or any intermediate that is reached before that rise's top. B3LYP-D4, with estimated thermal terms, judges which minima off the path are so reached. But where such a minimum seemed deep enough to raise the barrier, and its way in lay within about 30 kJ/mol of that top, ωB97M-V at 25 °C settles it for all methods. Every method's barrier is along the path that is lowest by ωB97M-V, which needn't be its own lowest. Rates are Eyring's, with no tunnelling or recrossing. The continuum is that of pure water at 25 °C at every temperature, which is a rough stand-in for a hot or concentrated bath, and its own entropy is counted in the energy. Bringing molecules together costs a gas's entropy here, so a barrier from the separate reactants probably grows too fast with temperature, by roughly 15 kJ/mol in 100 K, and these rates give no reliable activation energy."}, "known_errors": "These calculations missed their check against measurements, in every method. On 31 measured rates of molecules in water, ωB97M-V's barriers are 13 kJ/mol (17%) off on average, which is over a hundredfold in rate. It orders 49 of 53 clearly different pairs of molecules' rates rightly, but its differences are about as far off as the measured ones are large. Against 19 etch rates of Si, Ge and their compounds, each taken as one site's barrier, it's 27 kJ/mol (30%) off, and orders only 16 of 21 clear pairs rightly, so it doesn't predict selectivities. Its 22 activation energies are 30 kJ/mol (51%) too low on average. No molecule tested an oxidation, fluoride's attack on Si, or any bond of Si or Ge but Si–O, and nothing tested HfO₂, ZrO₂, a low-k film or any III–V compound but AlN. For Si–O bonds, ωB97M-V's barriers are 13 kJ/mol (19%) too high on average for four methylsiloxanes with H₃O⁺ and OH⁻, but 30 (30%) too low against six etch rates of silica. In our own tests, three new searches in place of the one, with an earlier and less thorough way of following them up, moved 102 barriers by 4 kJ/mol (6%) on average, 13 of them by over 10, and by at most 26. Converging and vibrating the structures again in a triple-zeta basis on every atom moved 21 smaller cases' barriers by 1.2 kJ/mol (1.4%) on average, and by at most 4. The forces leave out the grid's response. Adding it, on a finer grid, moved 34 structures' free energies by 0.3 kJ/mol on average (0.4% of a typical barrier), and by at most 3.", "separate_reactants": {"about": "The zero of every level is the cluster alone at 1 mol/L, and the etchant together with its waters at 11.1 mol/L, which is pure water's 55.3 shared among such clusters, each in the continuum.", "cluster": {"centre": "Si2", "centre's_charge": 1.97, "centre's_neighbours": [{"atoms": "Si2–O5", "group": "OH, which leaves", "length_ang": 1.635, "bond_order": 0.75, "charge": -0.92, "hydrogen_bonds_accepted": 0}, {"atoms": "Si2–O1", "group": "OH", "length_ang": 1.635, "bond_order": 0.75, "charge": -0.92, "hydrogen_bonds_accepted": 0, "angle_from_the_leaving_atom": 114}, {"atoms": "Si2–O3", "group": "OH", "length_ang": 1.635, "bond_order": 0.75, "charge": -0.92, "hydrogen_bonds_accepted": 0, "angle_from_the_leaving_atom": 101}, {"atoms": "Si2–O4", "group": "OH", "length_ang": 1.635, "bond_order": 0.75, "charge": -0.92, "hydrogen_bonds_accepted": 0, "angle_from_the_leaving_atom": 114}], "highest_filled_eV": -11.397, "lowest_empty_eV": 0.559}, "etchant_with_its_waters": {"molecules": "5 H₂O", "highest_filled_eV": -11.423, "imaginary_modes_counted_as_real_per_cm": ["6i"]}}, "mechanism": "associative: the centre takes a new group, and the bond breaks afterwards", "lowest_path_found": [{"point": "the reactants' complex", "molecules": "SiH₄O₄ + 5 H₂O", "free_energy_at_25_C_kJ_per_mol": {"ωB97M-V": 12.8, "PBE0-D3(BJ)": 9.7, "r²SCAN-D4": 5.5, "LC-ωPBE-D3(BJ)": 18.1, "CCSD(T)": 14.7, "ωB97M-V in C-PCM": 12.9}, "energy_without_thermal_terms_by_ωB97M-V_kJ_per_mol": -53.0, "centre": "Si2", "centre's_charge": 1.94, "centre's_neighbours": [{"atoms": "Si2–O5", "group": "OH, which leaves", "length_ang": 1.644, "bond_order": 0.73, "charge": -0.92, "hydrogen_bonds_accepted": 1}, {"atoms": "Si2–O1", "group": "OH", "length_ang": 1.638, "bond_order": 0.74, "charge": -0.92, "hydrogen_bonds_accepted": 0, "angle_from_the_leaving_atom": 113}, {"atoms": "Si2–O3", "group": "OH", "length_ang": 1.631, "bond_order": 0.76, "charge": -0.94, "hydrogen_bonds_accepted": 0, "angle_from_the_leaving_atom": 108}, {"atoms": "Si2–O4", "group": "OH", "length_ang": 1.634, "bond_order": 0.76, "charge": -0.95, "hydrogen_bonds_accepted": 0, "angle_from_the_leaving_atom": 110}]}, {"point": "saddle 1", "what": "Between the two ends of its descents, Si2–O10 forms and H24 moves from O10 to O9.", "unstable_mode_per_cm": "326i", "that_mode_mostly_changes": ["O10–H24", "O9–H24"], "free_energy_at_25_C_kJ_per_mol": {"ωB97M-V": 78.4, "PBE0-D3(BJ)": 74.7, "r²SCAN-D4": 65.0, "LC-ωPBE-D3(BJ)": 77.3, "CCSD(T)": 85.3, "ωB97M-V in C-PCM": 89.3}, "energy_without_thermal_terms_by_ωB97M-V_kJ_per_mol": 16.6, "note": "By ωB97M-V, with the thermal terms, it lies under a neighbouring minimum, and so is no barrier from that side.", "centre": "Si2", "centre's_charge": 1.87, "centre's_neighbours": [{"atoms": "Si2–O5", "group": "OH, which leaves", "length_ang": 1.693, "bond_order": 0.66, "charge": -0.89, "hydrogen_bonds_accepted": 1}, {"atoms": "Si2–O1", "group": "OH", "length_ang": 1.693, "bond_order": 0.66, "charge": -0.89, "hydrogen_bonds_accepted": 1, "angle_from_the_leaving_atom": 119}, {"atoms": "Si2–O3", "group": "OH", "length_ang": 1.735, "bond_order": 0.61, "charge": -0.96, "hydrogen_bonds_accepted": 0, "angle_from_the_leaving_atom": 91}, {"atoms": "Si2–O4", "group": "OH", "length_ang": 1.68, "bond_order": 0.7, "charge": -0.92, "hydrogen_bonds_accepted": 0, "angle_from_the_leaving_atom": 121}, {"atoms": "Si2–O10", "group": "OH", "length_ang": 1.865, "bond_order": 0.44, "charge": -0.78, "hydrogen_bonds_accepted": 2, "angle_from_the_leaving_atom": 87}], "other_changing_bonds": [{"atoms": "O9–H24", "length_ang": 1.146, "bond_order": 0.49}, {"atoms": "O10–H24", "length_ang": 1.286, "bond_order": 0.35}], "other_imaginary_modes_counted_as_real_per_cm": ["36i"]}, {"point": "intermediate 1", "what": "an adduct", "molecules": "SiH₅O₅⁻ + H₃O⁺ + 3 H₂O", "free_energy_at_25_C_kJ_per_mol": {"ωB97M-V": 87.9, "PBE0-D3(BJ)": 82.4, "r²SCAN-D4": 72.8, "LC-ωPBE-D3(BJ)": 86.6, "CCSD(T)": 97.0, "ωB97M-V in C-PCM": 95.8}, "energy_without_thermal_terms_by_ωB97M-V_kJ_per_mol": 14.7, "centre": "Si2", "centre's_charge": 1.86, "centre's_neighbours": [{"atoms": "Si2–O5", "group": "OH, which leaves", "length_ang": 1.779, "bond_order": 0.55, "charge": -0.91, "hydrogen_bonds_accepted": 1}, {"atoms": "Si2–O1", "group": "OH", "length_ang": 1.687, "bond_order": 0.69, "charge": -0.93, "hydrogen_bonds_accepted": 0, "angle_from_the_leaving_atom": 90}, {"atoms": "Si2–O3", "group": "OH", "length_ang": 1.774, "bond_order": 0.55, "charge": -0.9, "hydrogen_bonds_accepted": 1, "angle_from_the_leaving_atom": 176}, {"atoms": "Si2–O4", "group": "OH", "length_ang": 1.687, "bond_order": 0.69, "charge": -0.93, "hydrogen_bonds_accepted": 0, "angle_from_the_leaving_atom": 93}, {"atoms": "Si2–O10", "group": "OH", "length_ang": 1.721, "bond_order": 0.61, "charge": -0.86, "hydrogen_bonds_accepted": 1, "angle_from_the_leaving_atom": 88}]}, {"point": "saddle 2", "what": "Between the two ends of its descents, H14 moves from O10 to O5 and H24 moves from O7 to O10.", "unstable_mode_per_cm": "478i", "that_mode_mostly_changes": ["O7–H24", "O10–H24"], "free_energy_at_25_C_kJ_per_mol": {"ωB97M-V": 87.9, "PBE0-D3(BJ)": 80.3, "r²SCAN-D4": 70.2, "LC-ωPBE-D3(BJ)": 85.4, "CCSD(T)": 97.7, "ωB97M-V in C-PCM": 96.7}, "energy_without_thermal_terms_by_ωB97M-V_kJ_per_mol": 23.3, "note": "By ωB97M-V, with the thermal terms, it lies under a neighbouring minimum, and so is no barrier from that side.", "centre": "Si2", "centre's_charge": 1.87, "centre's_neighbours": [{"atoms": "Si2–O5", "group": "OH, which leaves", "length_ang": 1.794, "bond_order": 0.51, "charge": -0.86, "hydrogen_bonds_accepted": 1}, {"atoms": "Si2–O1", "group": "OH", "length_ang": 1.702, "bond_order": 0.64, "charge": -0.89, "hydrogen_bonds_accepted": 1, "angle_from_the_leaving_atom": 89}, {"atoms": "Si2–O3", "group": "OH", "length_ang": 1.754, "bond_order": 0.59, "charge": -0.97, "hydrogen_bonds_accepted": 0, "angle_from_the_leaving_atom": 176}, {"atoms": "Si2–O4", "group": "OH", "length_ang": 1.688, "bond_order": 0.69, "charge": -0.93, "hydrogen_bonds_accepted": 0, "angle_from_the_leaving_atom": 89}, {"atoms": "Si2–O9", "group": "OH", "length_ang": 1.704, "bond_order": 0.64, "charge": -0.89, "hydrogen_bonds_accepted": 1, "angle_from_the_leaving_atom": 88}], "other_changing_bonds": [{"atoms": "O5–H14", "length_ang": 1.448, "bond_order": 0.24}, {"atoms": "O7–H24", "length_ang": 1.268, "bond_order": 0.37}, {"atoms": "O10–H14", "length_ang": 1.056, "bond_order": 0.6}, {"atoms": "O10–H24", "length_ang": 1.158, "bond_order": 0.47}]}, {"point": "intermediate 2", "what": "an adduct", "molecules": "SiH₆O₅ + 4 H₂O", "free_energy_at_25_C_kJ_per_mol": {"ωB97M-V": 57.6, "PBE0-D3(BJ)": 59.1, "r²SCAN-D4": 52.8, "LC-ωPBE-D3(BJ)": 60.6, "CCSD(T)": 61.4, "ωB97M-V in C-PCM": 60.9}, "energy_without_thermal_terms_by_ωB97M-V_kJ_per_mol": -10.7, "centre": "Si2", "centre's_charge": 1.88, "centre's_neighbours": [{"atoms": "Si2–O5", "group": "OH₂, which leaves", "length_ang": 1.903, "bond_order": 0.39, "charge": -0.72, "hydrogen_bonds_accepted": 0}, {"atoms": "Si2–O1", "group": "OH", "length_ang": 1.733, "bond_order": 0.62, "charge": -0.96, "hydrogen_bonds_accepted": 0, "angle_from_the_leaving_atom": 178}, {"atoms": "Si2–O3", "group": "OH", "length_ang": 1.676, "bond_order": 0.7, "charge": -0.93, "hydrogen_bonds_accepted": 0, "angle_from_the_leaving_atom": 84}, {"atoms": "Si2–O4", "group": "OH", "length_ang": 1.676, "bond_order": 0.7, "charge": -0.93, "hydrogen_bonds_accepted": 0, "angle_from_the_leaving_atom": 84}, {"atoms": "Si2–O9", "group": "OH", "length_ang": 1.687, "bond_order": 0.66, "charge": -0.88, "hydrogen_bonds_accepted": 1, "angle_from_the_leaving_atom": 87}]}, {"point": "saddle 3", "what": "Between the two ends of its descents, Si2–O5 breaks.", "unstable_mode_per_cm": "146i", "that_mode_mostly_changes": ["Si2–O5"], "free_energy_at_25_C_kJ_per_mol": {"ωB97M-V": 59.1, "PBE0-D3(BJ)": 66.0, "r²SCAN-D4": 58.4, "LC-ωPBE-D3(BJ)": 67.3, "CCSD(T)": 63.9, "ωB97M-V in C-PCM": 65.2}, "energy_without_thermal_terms_by_ωB97M-V_kJ_per_mol": -6.3, "centre": "Si2", "centre's_charge": 1.9, "centre's_neighbours": [{"atoms": "Si2–O5", "group": "OH₂, which leaves", "length_ang": 2.247, "bond_order": 0.23, "charge": -0.74, "hydrogen_bonds_accepted": 0}, {"atoms": "Si2–O1", "group": "OH", "length_ang": 1.69, "bond_order": 0.66, "charge": -0.95, "hydrogen_bonds_accepted": 0, "angle_from_the_leaving_atom": 174}, {"atoms": "Si2–O3", "group": "OH", "length_ang": 1.658, "bond_order": 0.72, "charge": -0.92, "hydrogen_bonds_accepted": 0, "angle_from_the_leaving_atom": 78}, {"atoms": "Si2–O4", "group": "OH", "length_ang": 1.674, "bond_order": 0.68, "charge": -0.89, "hydrogen_bonds_accepted": 1, "angle_from_the_leaving_atom": 79}, {"atoms": "Si2–O9", "group": "OH", "length_ang": 1.639, "bond_order": 0.76, "charge": -0.93, "hydrogen_bonds_accepted": 0, "angle_from_the_leaving_atom": 86}]}, {"point": "the products' complex", "molecules": "SiH₄O₄ + 5 H₂O", "free_energy_at_25_C_kJ_per_mol": {"ωB97M-V": 11.8, "PBE0-D3(BJ)": 6.8, "r²SCAN-D4": 3.8, "LC-ωPBE-D3(BJ)": 14.2, "CCSD(T)": 14.6, "ωB97M-V in C-PCM": 12.0}, "energy_without_thermal_terms_by_ωB97M-V_kJ_per_mol": -49.8, "centre": "Si2", "centre's_charge": 1.94, "centre's_neighbours": [{"atoms": "Si2–O5", "group": "OH₂, which leaves", "length_ang": 3.689, "bond_order": 0, "charge": -0.75, "hydrogen_bonds_accepted": 2}, {"atoms": "Si2–O1", "group": "OH", "length_ang": 1.634, "bond_order": 0.76, "charge": -0.94, "hydrogen_bonds_accepted": 0}, {"atoms": "Si2–O3", "group": "OH", "length_ang": 1.626, "bond_order": 0.77, "charge": -0.95, "hydrogen_bonds_accepted": 0}, {"atoms": "Si2–O4", "group": "OH", "length_ang": 1.645, "bond_order": 0.72, "charge": -0.92, "hydrogen_bonds_accepted": 1}, {"atoms": "Si2–O10", "group": "OH", "length_ang": 1.641, "bond_order": 0.74, "charge": -0.92, "hydrogen_bonds_accepted": 0}]}], "barrier": {"at_25_C_kJ_per_mol": {"ωB97M-V": 87.9, "PBE0-D3(BJ)": 82.4, "r²SCAN-D4": 72.8, "LC-ωPBE-D3(BJ)": 86.6, "CCSD(T)": 97.7, "ωB97M-V in C-PCM": 96.7}, "range_over_the_methods_kJ_per_mol": 24.9, "that_range_as_percent_of_ωB97M-V's_barrier": 28, "by_ωB97M-V_it_runs": "from the separate reactants to intermediate 1", "its_parts_by_ωB97M-V_kJ_per_mol": {"energy_in_a_vacuum": -4.3, "the_continuum": 19.0, "zero_point_energy": 17.6, "thermal_enthalpy": -7.3, "minus_T_times_entropy": 63.0}, "the_same_rise_by_the_structures'_B3LYP-D4_kJ_per_mol": 88.7}, "rates": [{"celsius": 25, "barrier_by_ωB97M-V_kJ_per_mol": 87.9, "log10_of_the_rate_per_second_in_pure_water": {"ωB97M-V": -2.6, "PBE0-D3(BJ)": -1.6, "r²SCAN-D4": 0.0, "LC-ωPBE-D3(BJ)": -2.4, "CCSD(T)": -4.3, "ωB97M-V in C-PCM": -4.2}}, {"celsius": 80, "barrier_by_ωB97M-V_kJ_per_mol": 100.0, "log10_of_the_rate_per_second_in_pure_water": {"ωB97M-V": -1.9, "PBE0-D3(BJ)": -1.1, "r²SCAN-D4": 0.3, "LC-ωPBE-D3(BJ)": -1.7, "CCSD(T)": -3.4, "ωB97M-V in C-PCM": -3.2}}, {"celsius": 160, "barrier_by_ωB97M-V_kJ_per_mol": 117.9, "log10_of_the_rate_per_second_in_pure_water": {"ωB97M-V": -1.3, "PBE0-D3(BJ)": -0.5, "r²SCAN-D4": 0.7, "LC-ωPBE-D3(BJ)": -1.0, "CCSD(T)": -2.4, "ωB97M-V in C-PCM": -2.3}}], "another_path": {"mechanism": "associative: the centre takes a new group, and the bond breaks afterwards", "points": ["the reactants' complex", "saddle 1", "intermediate 1", {"point": "saddle 4", "what": "Between the two ends of its descents, Si2–O5 breaks, H14 moves from O10 to O5 and H24 moves from O7 to O10.", "unstable_mode_per_cm": "466i", "that_mode_mostly_changes": ["O7–H24", "O10–H24"], "free_energy_at_25_C_kJ_per_mol": {"PBE0-D3(BJ)": 81.4, "r²SCAN-D4": 71.1, "LC-ωPBE-D3(BJ)": 86.5, "CCSD(T)": 98.9, "ωB97M-V in C-PCM": 99.0}, "energy_without_thermal_terms_by_ωB97M-V_kJ_per_mol": 23.6, "centre": "Si2", "centre's_charge": 1.87, "centre's_neighbours": [{"atoms": "Si2–O5", "group": "OH, which leaves", "length_ang": 1.817, "bond_order": 0.5, "charge": -0.87, "hydrogen_bonds_accepted": 1}, {"atoms": "Si2–O1", "group": "OH", "length_ang": 1.702, "bond_order": 0.65, "charge": -0.88, "hydrogen_bonds_accepted": 1, "angle_from_the_leaving_atom": 88}, {"atoms": "Si2–O3", "group": "OH", "length_ang": 1.74, "bond_order": 0.59, "charge": -0.97, "hydrogen_bonds_accepted": 0, "angle_from_the_leaving_atom": 175}, {"atoms": "Si2–O4", "group": "OH", "length_ang": 1.687, "bond_order": 0.69, "charge": -0.93, "hydrogen_bonds_accepted": 0, "angle_from_the_leaving_atom": 92}, {"atoms": "Si2–O9", "group": "OH", "length_ang": 1.702, "bond_order": 0.64, "charge": -0.89, "hydrogen_bonds_accepted": 1, "angle_from_the_leaving_atom": 88}], "other_changing_bonds": [{"atoms": "O5–H14", "length_ang": 1.448, "bond_order": 0.24}, {"atoms": "O7–H24", "length_ang": 1.271, "bond_order": 0.37}, {"atoms": "O10–H14", "length_ang": 1.057, "bond_order": 0.6}, {"atoms": "O10–H24", "length_ang": 1.156, "bond_order": 0.47}]}, "the products' complex"], "barrier_at_25_C_kJ_per_mol": {"PBE0-D3(BJ)": 82.4, "r²SCAN-D4": 72.8, "LC-ωPBE-D3(BJ)": 86.6, "CCSD(T)": 98.9, "ωB97M-V in C-PCM": 99.0}}, "other_saddles_or_held_points": {"about": "These are the structures' own B3LYP-D4 energies, with no thermal terms, above the reactants' complex. None is on the paths above.", "list": [{"between": ["the reactants' complex", "an adduct"], "is_a_saddle": true, "energy_kJ_per_mol": 63.0, "changing_bonds_ang": ["Si–O 2.25"]}, {"between": ["intermediate 2", "an adduct"], "is_a_saddle": true, "energy_kJ_per_mol": 100.2, "changing_bonds_ang": ["O–H 1.50", "O–H 1.25", "O–H 1.04", "O–H 1.17", "O–H 1.04", "O–H 1.50"]}, {"between": ["the reactants' complex", "intermediate 2"], "is_a_saddle": true, "energy_kJ_per_mol": 101.8, "changing_bonds_ang": ["O–H 1.51", "O–H 1.25", "O–H 1.04", "O–H 1.18", "O–H 1.03", "O–H 1.50"]}]}, "starts_in_the_search": 9964, "series": ["Si–OH, with OH or OSiH₃ on the centre, in which what changes is the number of OSiH₃ groups on the centre", "Si–OH, with OH or F on the centre, in which what changes is the number of F groups on the centre", "Si(OH)₃ bound to a precursor's leftover group, in which what changes is the group that leaves", "Si–OH, with OH or CH₃ on the centre, in which what changes is the number of CH₃ groups on the centre", "Si(OH)₃–OH with each etchant"], "structures_ang": {"the separate cluster": ["O -0.570 -1.533 0.011", "Si 0.000 -0.001 0.001", "O -1.111 1.107 -0.460", "O 1.263 -0.134 -1.029", "O 0.416 0.558 1.480", "H -1.345 -1.737 0.555", "H -1.536 1.007 -1.324", "H 1.793 0.654 -1.218", "H 1.091 0.079 1.984"], "the reactants' complex": ["O -0.504 2.152 -2.994", "Si 0.011 1.189 -1.772", "O 1.456 1.831 -1.369", "O 0.098 -0.347 -2.319", "O -0.973 1.258 -0.456", "O -0.804 -1.836 1.522", "O 0.191 0.682 1.987", "O 2.522 0.275 0.615", "O -2.708 -0.745 -0.126", "O 1.169 -1.973 -0.455", "H -1.382 1.999 -3.371", "H 1.963 1.349 -0.670", "H 0.456 -1.020 -1.675", "H -1.685 0.561 -0.376", "H -0.466 -0.991 1.903", "H -0.920 -2.445 2.267", "H 0.002 1.297 2.711", "H -0.258 1.048 1.187", "H 3.380 0.408 1.044", "H 1.834 0.456 1.299", "H -3.515 -0.508 0.356", "H -2.153 -1.242 0.521", "H 1.804 -1.331 -0.072", "H 0.482 -2.067 0.242"], "saddle 1": ["O -1.018 0.624 0.901", "Si -0.102 1.486 -0.232", "O -1.330 2.671 -0.549", "O 0.981 2.651 0.308", "O -0.128 0.989 -1.850", "O -1.231 -2.011 1.553", "O 1.841 -0.120 2.769", "O -0.506 -1.604 -2.613", "O 0.606 -2.161 -0.306", "O 1.188 0.171 0.057", "H -1.891 1.023 1.027", "H -1.384 3.376 0.110", "H 1.799 2.313 0.699", "H 2.008 0.326 -0.438", "H -2.124 -2.307 1.319", "H -1.222 -1.036 1.374", "H 1.001 0.003 3.234", "H 1.611 -0.009 1.820", "H -0.363 -0.641 -2.427", "H 0.034 -1.800 -3.394", "H 0.166 -2.127 -1.212", "H -0.129 -2.298 0.370", "H -0.709 1.548 -2.387", "H 0.902 -1.068 -0.134"], "intermediate 1": ["O -2.709 -1.787 0.122", "Si -1.311 -0.841 0.117", "O -2.059 0.448 1.080", "O -0.176 -0.986 1.356", "O -0.501 -2.052 -0.905", "O 2.771 0.853 -0.448", "O -0.462 2.416 1.846", "O 2.122 -1.628 -1.263", "O 0.589 2.169 -0.469", "O -1.035 0.298 -1.143", "H -3.406 -1.436 0.694", "H -2.783 0.898 0.623", "H 0.508 -1.641 1.162", "H -0.698 -2.967 -0.663", "H 2.538 -0.074 -0.738", "H -0.083 1.468 -0.806", "H 0.100 2.121 2.580", "H -1.088 1.651 1.658", "H 2.316 -1.758 -2.204", "H 1.146 -1.818 -1.164", "H 0.280 2.355 0.496", "H 1.495 1.670 -0.426", "H -0.693 -0.118 -1.949", "H 3.140 0.761 0.444"], "saddle 2": ["O -0.902 -1.191 1.040", "Si -1.590 -0.535 -0.371", "O -1.602 -2.141 -1.076", "O -3.268 -0.351 -0.408", "O -1.447 1.099 0.356", "O 1.946 -0.755 -1.668", "O 2.433 0.846 0.425", "O 1.293 -0.452 2.438", "O -0.665 0.035 -1.684", "O 0.642 2.473 0.265", "H -0.827 -2.156 0.984", "H -1.758 -2.147 -2.030", "H -3.715 -1.150 -0.721", "H -0.249 1.913 0.349", "H 2.368 -0.508 -2.504", "H 0.990 -0.521 -1.775", "H 2.335 0.253 -0.374", "H 2.127 0.295 1.204", "H 1.691 -1.280 2.746", "H -1.916 1.201 1.196", "H -0.557 0.997 -1.713", "H 0.465 -0.721 1.958", "H 0.686 3.074 1.027", "H 1.521 1.723 0.335"], "intermediate 2": ["O 3.327 0.603 0.071", "Si 1.843 -0.149 -0.414", "O 2.193 -1.681 0.169", "O 1.979 0.174 -2.052", "O 0.188 -0.941 -0.916", "O -1.241 -2.116 0.994", "O -3.140 1.379 0.008", "O -1.362 0.455 1.881", "O 0.941 0.906 0.544", "O -1.580 0.611 -2.089", "H 4.133 0.237 -0.320", "H 3.026 -1.717 0.661", "H 2.742 0.730 -2.267", "H -1.358 -1.285 1.514", "H -0.725 -2.707 1.563", "H -0.470 -0.334 -1.376", "H -2.578 1.062 0.758", "H -3.950 0.850 0.056", "H -1.305 0.803 2.783", "H -0.312 -1.434 -0.201", "H 1.495 1.549 1.011", "H -0.493 0.663 1.446", "H -1.175 1.410 -2.459", "H -2.179 0.932 -1.364"], "saddle 3": ["O 3.131 0.817 0.687", "Si 1.724 0.015 0.205", "O 2.109 -1.465 0.843", "O 1.818 0.195 -1.457", "O -0.004 -1.252 -0.471", "O -1.525 -2.118 1.715", "O -2.121 0.519 1.131", "O -0.048 1.879 -2.656", "O 0.608 0.963 0.942", "O -2.021 0.227 -1.650", "H 3.111 1.782 0.628", "H 2.920 -1.447 1.373", "H 2.670 0.559 -1.744", "H -1.048 -2.295 2.542", "H -2.147 -2.857 1.617", "H -0.704 -0.770 -0.979", "H -2.579 1.032 1.813", "H -2.084 -0.407 1.462", "H 0.037 2.748 -2.235", "H -0.483 -1.652 0.288", "H -0.356 0.768 0.931", "H 0.651 1.324 -2.239", "H -1.425 0.925 -2.009", "H -2.234 0.510 -0.737"], "the products' complex": ["O 2.162 0.178 -0.007", "Si 1.522 -1.307 -0.249", "O 0.942 -1.533 -1.751", "O 0.330 -1.578 0.850", "O 0.365 1.999 0.909", "O -2.299 -1.140 0.164", "O -0.354 0.518 -2.891", "O -1.738 1.363 -0.683", "O 0.264 0.125 2.915", "O 2.713 -2.430 -0.138", "H 1.560 0.903 0.298", "H 0.462 -0.777 -2.188", "H 0.317 -1.016 1.676", "H 0.549 2.949 0.946", "H -2.047 0.470 -0.369", "H -2.573 -1.717 -0.564", "H -0.874 0.922 -2.154", "H 0.268 1.207 -3.170", "H -2.531 1.917 -0.753", "H -0.442 1.889 0.342", "H 0.238 0.926 2.340", "H -0.585 0.117 3.384", "H 3.123 -2.578 0.726", "H -1.371 -1.405 0.369"], "saddle 4": ["O -0.874 -1.253 0.947", "Si -1.592 -0.538 -0.421", "O -1.633 -2.104 -1.180", "O -3.270 -0.378 -0.472", "O -1.406 1.067 0.408", "O 1.339 -0.562 2.335", "O 2.457 0.788 0.342", "O 1.922 -0.626 -1.875", "O -0.705 0.100 -1.726", "O 0.683 2.439 0.258", "H -0.829 -2.218 0.863", "H -2.003 -2.090 -2.073", "H -3.583 0.480 -0.154", "H -0.208 1.878 0.356", "H 1.740 -1.397 2.619", "H 0.505 -0.820 1.858", "H 2.334 0.225 -0.475", "H 2.155 0.218 1.108", "H 2.014 -1.585 -1.773", "H -1.705 1.063 1.330", "H -0.593 1.061 -1.715", "H 0.946 -0.457 -1.885", "H 0.748 3.027 1.030", "H 1.556 1.683 0.294"]}, "run_times": ["search by a learned potential (OrbMol-v2) plus a model of solvation (24 atoms): 605 s on 32 vCPUs (Intel Xeon).", "convergence of saddles, with the descents to their ends, by B3LYP-D4 in C-PCM water, in PySCF, 7 runs (24 atoms): 269 to 613 s each on 8 vCPUs (AMD EPYC, Intel Xeon).", "relaxation of the lowest candidates by B3LYP-D4 in C-PCM water, in PySCF, 4 runs (24 atoms): 212 to 487 s each on 8 vCPUs (AMD EPYC, Intel Xeon).", "vibrations by B3LYP-D4 in C-PCM water, in PySCF, 8 runs (24 atoms): 398 to 587 s each on 16 vCPUs (AMD EPYC, Intel Xeon).", "def2-TZVPD single points in PySCF, in four functionals in SMD water, and in ωB97M-V also in C-PCM and a vacuum, 13 runs (3 to 24 atoms): 18 to 811 s each on 4 vCPUs (AMD EPYC, Intel Xeon).", "search by a learned potential (OrbMol-v2) plus a model of solvation, 2 runs (3 to 9 atoms): 10 to 208 s each on 4 vCPUs (AMD EPYC).", "relaxation of the lowest candidates by B3LYP-D4 in C-PCM water, in PySCF, 3 runs (3 to 15 atoms): 17 to 165 s each on 4 vCPUs (AMD EPYC).", "vibrations by B3LYP-D4 in C-PCM water, in PySCF, 3 runs (3 to 15 atoms): 7 to 242 s each on 4 vCPUs (AMD EPYC).", "search by a learned potential (OrbMol-v2) plus a model of solvation (15 atoms): 538 s on 16 vCPUs (AMD EPYC)."]}